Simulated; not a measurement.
{"formula": "AgRhSnS4", "space_group": "Imma", "property": "infrared spectrum", "method": {"name": "r²SCAN, from the harmonic vibrations at Γ and the Born charges", "program": "dft", "known_error": "In our tests of r²SCAN on 200 measured infrared and Raman lines of 41 crystals, half of the frequencies were within 1.6% and nine in ten within 7%, soft ones worst, but no intensity was compared with a measurement."}, "notes": ["By symmetry, the optical modes are 5Ag + 2B1g + 4B2g + 4B3g, seen in Raman spectra alone; 8B1u + 6B2u + 6B3u, seen in infrared spectra alone; and 4Au, seen in neither.", "Only a few kinds of bond are examined in naming a mode's motion, so it may also stretch others.", "The lines are at their harmonic, transverse frequencies. Stability away from Γ wasn't calculated. Intensities are areas, averaged over directions and for a mole of the formula as it's written. A relative one has the largest as 100, and is null where symmetry forbids the line. Brackets give the direction of the field that is absorbed. Only the main shares of the kinetic energy are given.", "The values leave out spin–orbit coupling.", "The remaining notes are on the crystal's structure and ground state.", "r²SCAN puts Cu's and Ag's filled d levels too high, so such a compound's gap is typically 0.6 to 1.1 eV too narrow, and can close."], "values": {"infrared_active_lines": 20, "strongest_line_cm-1": 169, "its_intensity_km_per_mol": 172, "total_intensity_km_per_mol": 1070, "highest_polar_longitudinal_frequency_cm-1": 381, "lines": [{"frequency_cm-1": 75, "symmetry": "B2g", "relative_intensity": null, "raman_active": true, "kinetic_energy": "Ag 98%"}, {"frequency_cm-1": 77, "symmetry": "Ag", "relative_intensity": null, "raman_active": true, "kinetic_energy": "Ag 97%"}, {"frequency_cm-1": 77, "symmetry": "Au", "relative_intensity": null, "raman_active": false, "kinetic_energy": "Sn 81%"}, {"frequency_cm-1": 79, "symmetry": "B2u (∥ b)", "relative_intensity": 8, "raman_active": false, "kinetic_energy": "Ag 50%, Sn 40%"}, {"frequency_cm-1": 79, "symmetry": "B3g", "relative_intensity": null, "raman_active": true, "kinetic_energy": "Ag 95%"}, {"frequency_cm-1": 81, "symmetry": "B1u (∥ c)", "relative_intensity": 0, "raman_active": false, "kinetic_energy": "Ag 65%, Sn 15%"}, {"frequency_cm-1": 82, "symmetry": "B3u (∥ a)", "relative_intensity": 2, "raman_active": false, "kinetic_energy": "Ag 69%"}, {"frequency_cm-1": 89, "symmetry": "B2u (∥ b)", "relative_intensity": 6, "raman_active": false, "kinetic_energy": "Sn 58%, S 15%, Rh 15%"}, {"frequency_cm-1": 105, "symmetry": "B3u (∥ a)", "relative_intensity": 12, "raman_active": false, "kinetic_energy": "Rh 47%, S 31%, Sn 21%"}, {"frequency_cm-1": 144, "symmetry": "B1u (∥ c)", "relative_intensity": 21, "raman_active": false, "kinetic_energy": "Sn 74%"}, {"frequency_cm-1": 163, "symmetry": "Au", "relative_intensity": null, "raman_active": false, "kinetic_energy": "Rh 61%, S 26%"}, {"frequency_cm-1": 169, "symmetry": "B2u (∥ b)", "relative_intensity": 100, "raman_active": false, "kinetic_energy": "Sn 49%, Rh 26%"}, {"frequency_cm-1": 181, "symmetry": "B1u (∥ c)", "relative_intensity": 76, "raman_active": false, "kinetic_energy": "Sn 47%, Rh 34%"}, {"frequency_cm-1": 187, "symmetry": "B3u (∥ a)", "relative_intensity": 16, "raman_active": false, "kinetic_energy": "Rh 36%, Sn 32%, S 26%"}, {"frequency_cm-1": 215, "symmetry": "B1g", "relative_intensity": null, "raman_active": true, "kinetic_energy": "S 100%"}, {"frequency_cm-1": 238, "symmetry": "B1u (∥ c)", "relative_intensity": 35, "raman_active": false, "kinetic_energy": "Rh 72%, Sn 23%"}, {"frequency_cm-1": 244, "symmetry": "B3g", "relative_intensity": null, "raman_active": true, "kinetic_energy": "S 99%"}, {"frequency_cm-1": 248, "symmetry": "B2u (∥ b)", "relative_intensity": 79, "raman_active": false, "kinetic_energy": "S 83%, Sn 15%"}, {"frequency_cm-1": 269, "symmetry": "B2g", "relative_intensity": null, "raman_active": true, "kinetic_energy": "S 100%"}, {"frequency_cm-1": 270, "symmetry": "B1g", "relative_intensity": null, "raman_active": true, "kinetic_energy": "S 100%", "motion": "stretches Rh–S"}, {"frequency_cm-1": 270, "symmetry": "B3u (∥ a)", "relative_intensity": 46, "raman_active": false, "kinetic_energy": "S 56%, Rh 40%", "motion": "stretches Rh–S"}, {"frequency_cm-1": 277, "symmetry": "B1u (∥ c)", "relative_intensity": 42, "raman_active": false, "kinetic_energy": "S 69%, Rh 30%", "motion": "stretches Rh–S"}, {"frequency_cm-1": 278, "symmetry": "Au", "relative_intensity": null, "raman_active": false, "kinetic_energy": "S 68%, Rh 31%", "motion": "stretches Rh–S"}, {"frequency_cm-1": 278, "symmetry": "B2g", "relative_intensity": null, "raman_active": true, "kinetic_energy": "S 98%", "motion": "stretches Rh–S and Ag–S"}, {"frequency_cm-1": 279, "symmetry": "B3g", "relative_intensity": null, "raman_active": true, "kinetic_energy": "S 98%", "motion": "stretches Rh–S and Ag–S"}, {"frequency_cm-1": 279, "symmetry": "Ag", "relative_intensity": null, "raman_active": true, "kinetic_energy": "S 98%"}, {"frequency_cm-1": 290, "symmetry": "Ag", "relative_intensity": null, "raman_active": true, "kinetic_energy": "S 100%", "motion": "stretches Rh–S"}, {"frequency_cm-1": 294, "symmetry": "Au", "relative_intensity": null, "raman_active": false, "kinetic_energy": "S 92%"}, {"frequency_cm-1": 297, "symmetry": "B1u (∥ c)", "relative_intensity": 2, "raman_active": false, "kinetic_energy": "S 96%", "motion": "stretches Rh–S"}, {"frequency_cm-1": 300, "symmetry": "B3u (∥ a)", "relative_intensity": 23, "raman_active": false, "kinetic_energy": "S 72%, Rh 27%", "motion": "stretches Rh–S"}, {"frequency_cm-1": 301, "symmetry": "B2u (∥ b)", "relative_intensity": 60, "raman_active": false, "kinetic_energy": "S 67%, Rh 29%", "motion": "stretches Rh–S"}, {"frequency_cm-1": 329, "symmetry": "Ag", "relative_intensity": null, "raman_active": true, "kinetic_energy": "S 99%"}, {"frequency_cm-1": 330, "symmetry": "B3g", "relative_intensity": null, "raman_active": true, "kinetic_energy": "S 98%", "motion": "stretches Ag–S"}, {"frequency_cm-1": 332, "symmetry": "B3u (∥ a)", "relative_intensity": 73, "raman_active": false, "kinetic_energy": "S 76%", "motion": "stretches Ag–S and Rh–S"}, {"frequency_cm-1": 338, "symmetry": "B2g", "relative_intensity": null, "raman_active": true, "kinetic_energy": "S 100%", "motion": "stretches Rh–S"}, {"frequency_cm-1": 348, "symmetry": "B1u (∥ c)", "relative_intensity": 14, "raman_active": false, "kinetic_energy": "S 76%, Rh 18%", "motion": "stretches Ag–S and Rh–S"}, {"frequency_cm-1": 354, "symmetry": "B2u (∥ b)", "relative_intensity": 5, "raman_active": false, "kinetic_energy": "S 86%", "motion": "stretches Ag–S"}, {"frequency_cm-1": 378, "symmetry": "Ag", "relative_intensity": null, "raman_active": true, "kinetic_energy": "S 100%", "motion": "stretches Ag–S"}, {"frequency_cm-1": 381, "symmetry": "B1u (∥ c)", "relative_intensity": 0, "raman_active": false, "kinetic_energy": "S 93%", "motion": "stretches Ag–S"}]}, "structure": {"cell": {"a": 7.308, "b": 7.472, "c": 10.41}, "sites": [["Ag", "4e", 0, 0.25, 0.6405], ["Rh", "4c", 0.25, 0.25, 0.25], ["Sn", "4a", 0, 0, 0], ["S", "8h", 0, 0.041, 0.2434], ["S", "8i", 0.242, 0.25, 0.0204]], "relaxed_in": "r²SCAN", "starting_structure": "a guess, made by putting other elements into another crystal's structure, and relaxing or resizing it with learned potentials"}, "ground_state": {"method": "r²SCAN", "program": "dft", "energy_above_hull_meV_per_atom": 0, "magnetic_order": "none"}, "notes_on_the_results": {"notes": ["The Born charges, as means over directions and each element's atoms, are 0.83 for Ag, 0.04 for Rh, 3.85 for Sn and −1.18 for S. A line's dipole needn't follow from the mean Born charges, since their principal values run from −0.61 to 1.22 for Rh, from 2.17 to 6.17 for Sn and from −1.67 to −0.20 for S."]}, "run_times": {"this_property": ["r²SCAN DFPT Γ-point phonons, permittivity and Born charges with their ground state (14 atoms, 72 k-points, further k-points of its own for the field's response): 91 s on 16 vCPUs (AMD EPYC)."]}}